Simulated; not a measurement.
{"subject": "a clean grain boundary", "material": "NiSi2 (fluorite)", "boundary": "Σ83 (119)[1-10] symmetric tilt boundary", "method": "Plane-wave PAW DFT in our DFT code, at 0 K, without vibrations or spin–orbit coupling. The cell is a periodic bicrystal of 138 atoms, with two equivalent boundaries about 14 Å apart. r²SCAN relaxed its atoms (to 0.01 eV/Å, from a shaken start in place of the program's test for saddles) and its third vector, with the other two held at r²SCAN's bulk lattice. The boundary's energy is the bicrystal's excess over the perfect crystal, on the same k-points in the plane. The work of separation is the energy to part one boundary into two faces in 2 times its repeat, so it has no plastic work and no larger reconstruction. The faces are as the cut leaves them, and may keep part of the boundary. They may also be rough, or rebuild within that repeat as they relax. r²SCAN relaxed the faces on a coarser mesh, and their energy is on one as fine as the bicrystal's. The values in PBEsol and RPBE are single points on r²SCAN's structures, scaled evenly to each method's own bulk volume. The bicrystal's mesh has 56 k-points, a Gaussian smearing of 0.15 eV is extrapolated to none, and the smooth cutoff's middle is 480 eV in r²SCAN, 450 eV in PBEsol and 450 eV in RPBE. The search for lower electronic states was on for these energies.", "search": "Potentials only proposed the structures. 2,232 trials, many with annealing, varied the grains' slide and the boundary's number of atoms, in one coincidence cell alone, at the crystal's own composition. Most ran on the learned potential NEP89, and the learned potential PET-MAD ranked the best. The first two searches, which were independent, ended on the same energy. r²SCAN relaxed 4 candidates, and this is the lowest that ended soundly, or the simplest within 0.003 J/m² plus 0.7% of it. The cut is the weaker in r²SCAN of the two weakest that the potential found in 814 trials, in the boundary's own repeat and a larger one. It tried flat and wavy cuts, and others from annealing which side each atom goes to, on a fitted count of broken bonds.", "lab_check": "Our energies of conducting compounds' boundaries have no lab check, as we found no usable measurement.", "our_tests": "These are of samples from all our crystals. Of 62 boundaries searched again, about three times as long and from other seeds, 4 fell by 3 to 5% in energy and no other by over 1%. In 30, grains 1.7 times as thick changed the energy by 1.3% on average (at most 6.5%), and the excess volume by 0.03 Å (10% of its mean). Relaxing 13 again, with no symmetry and the program's own tolerances and test for saddles, left 12 within 0.5%, while one grain of the other transformed. On six, VASP's r²SCAN was within 3% of our DFT code's in the work of separation, and in the energy within 4%, or 0.003 J/m² for a twin of 0.02.", "doubts": ["Its work of separation is an upper bound, as a larger repeat or a further search may find a weaker cut."], "geometry": {"relation": "The upper grain is the lower one turned by 180° about the boundary's normal.", "disorientation_deg": 17.9, "lower_grain's_directions": {"x": "[1-10]", "y": "[99-2]"}, "r²SCAN_lattice_constants_A": [5.386, 5.386, 5.386], "in_series": ["symmetric tilt about [1-10], at 17.9° (the tilt angle, which is 0° on (001))"]}, "boundary_energy_J_m2": {"r²SCAN": 0.9, "PBEsol": 0.899, "RPBE": 0.766}, "work_of_separation_J_m2": {"r²SCAN": 2.31, "PBEsol": 2.5, "RPBE": 1.74}, "agreement": "The methods agree on the sign of the boundary's energy, and span 15% of r²SCAN's value. The methods agree on the sign of the work of separation, and span 33% of r²SCAN's value.", "r²SCAN_plain_faces": {"about": "r²SCAN relaxed the perfect crystal's slab, 14 Å thick or more and in its smallest repeat, at the flat cut on this plane that the potential found weakest. Where the grains' planes differ, it's the mean of their two slabs. The work to those faces is the work of that cleaving less the boundary's energy.", "work_of_cleaving_the_perfect_crystal_J_m2": 3.35, "work_of_separation_to_those_faces_J_m2": 2.45}, "r²SCAN_form": {"about": "A bond joins unlike atoms within 2.92 Å, so any between like atoms go uncounted. An atom is disturbed if its nearest shells, of twelve or more atoms, lie, as a root mean square, over a tenth of the shortest bond from their places in either grain. A hole's radius is the distance from its middle to the nearest nucleus. Counts are for one boundary.", "excess_volume_A3_per_A2": 0.32, "repeat_in_coincidence_cells": 1, "repeat's_area_A2": 66.1, "the_boundary's_plane_is": "no mirror or glide plane", "disturbed_atoms_per_nm2": 48.4, "net_bonds_missing_per_nm2": 10.6, "bonds_cut_in_separation_per_nm2": 18.2, "shortest_distances_A": {"bicrystal": {"Ni–Ni": 2.36, "Ni–Si": 2.22, "Si–Si": 2.32}, "bulk": {"Ni–Ni": 3.81, "Ni–Si": 2.33, "Si–Si": 2.69}}, "roomiest_hole's_radius_A": {"bicrystal": 2.56, "bulk": 2.33}}, "r²SCAN_sites": {"about": "The 12 most disturbed of the boundary's unlike sites, and then the bulk's.", "columns": ["element", "height_over_the_boundary_A", "in_each_repeat", "bonds", "shortest_bond_A", "mean_bond_A", "voronoi_volume_A3", "bader_charge_e"], "rows": [["Si", -0.24, 1, 4, 2.36, 2.36, 14.8, 0.32], ["Si", -0.24, 1, 4, 2.39, 2.4, 15.0, 0.26], ["Si", 0.8, 1, 2, 2.28, 2.37, 15.9, 0.18], ["Si", -0.2, 1, 4, 2.46, 2.5, 17.1, 0.15], ["Ni", -1.41, 1, 6, 2.22, 2.27, 11.9, -0.94], ["Ni", 0.95, 1, 6, 2.22, 2.27, 11.9, -0.95], ["Si", -1.23, 1, 2, 2.32, 2.42, 15.6, 0.19], ["Ni", 1.01, 1, 7, 2.28, 2.37, 12.2, -0.65], ["Ni", -1.49, 1, 7, 2.27, 2.37, 12.3, -0.64], ["Ni", 1.79, 1, 7, 2.24, 2.38, 13.0, -0.73], ["Si", -0.54, 1, 3, 2.45, 2.63, 16.2, 0.07], ["Ni", -2.26, 1, 8, 2.27, 2.39, 11.8, -0.8], ["Ni", "bulk", null, 8, 2.33, 2.33, 11.0, -0.98], ["Si", "bulk", null, 4, 2.33, 2.33, 14.0, 0.49]]}, "r²SCAN_other_forms": [{"repeat_in_coincidence_cells": 1, "boundary_energy_J_m2": 0.906, "excess_volume_A3_per_A2": 0.26}, {"repeat_in_coincidence_cells": 1, "boundary_energy_J_m2": 0.993, "excess_volume_A3_per_A2": 0.36}], "r²SCAN_structure": {"about": "The relaxed bicrystal, in Cartesian Å. One boundary lies at z = 13.91, and the other at about 0.", "cell": [[3.809, 0.0, 0.0], [1.904, 17.349, 0.0], [0.0, 0.0, 27.828]], "atoms": ["Si 2.43 4.69 0.80", "Ni 3.80 12.51 0.95", "Ni 3.77 16.40 1.01", "Si 3.83 6.59 1.03", "Si 1.92 8.56 1.17", "Si 3.81 10.33 1.49", "Ni 2.10 2.67 1.79", "Si 1.89 12.30 2.07", "Si 3.81 14.33 2.21", "Si 1.89 16.13 2.31", "Ni 1.87 6.52 2.34", "Si 1.97 0.60 2.68", "Ni 1.91 10.12 2.93", "Si 3.96 2.46 3.02", "Si 1.93 4.37 3.31", "Ni 1.91 14.13 3.59", "Si 3.79 6.28 3.65", "Si 1.90 8.10 3.99", "Ni 0.07 0.34 4.07", "Si 3.82 9.97 4.21", "Si 1.91 11.93 4.49", "Ni 3.84 4.19 4.67", "Si 3.82 13.87 4.85", "Si 1.95 15.70 5.21", "Ni 3.81 7.90 5.31", "Si 1.97 0.16 5.36", "Si 3.85 2.07 5.60", "Ni 3.82 11.73 5.79", "Si 1.94 3.99 5.98", "Si 3.84 5.83 6.32", "Ni 3.85 15.49 6.54", "Si 1.91 7.72 6.61", "Si 3.81 9.64 6.83", "Ni 1.95 1.87 6.90", "Si 1.91 11.54 7.13", "Si 3.83 13.38 7.46", "Ni 1.94 5.64 7.66", "Si 1.95 15.29 7.83", "Si 3.86 17.20 8.08", "Ni 1.90 9.46 8.13", "Si 3.85 1.66 8.22", "Si 1.94 3.49 8.59", "Ni 1.93 13.17 8.78", "Si 3.84 5.43 8.96", "Si 1.93 7.39 9.24", "Ni 1.96 17.01 9.37", "Si 3.81 9.26 9.45", "Si 1.90 11.08 9.80", "Ni 3.85 3.24 9.86", "Si 3.82 12.98 10.14", "Si 1.95 14.91 10.41", "Ni 3.83 7.25 10.52", "Si 3.87 16.77 10.74", "Ni 3.79 10.84 11.11", "Si 3.86 1.23 11.13", "Si 1.94 3.02 11.24", "Si 3.83 5.07 11.38", "Ni 3.85 14.69 11.66", "Si 1.93 7.02 11.95", "Si 3.84 8.80 12.28", "Si 1.93 10.74 12.41", "Ni 1.96 0.95 12.43", "Ni 1.92 4.85 12.50", "Si 4.42 12.69 12.69", "Si 2.10 14.64 13.37", "Si 3.85 1.71 13.68", "Si 3.82 4.10 13.68", "Ni 1.91 8.75 13.68", "Si 4.03 16.16 13.71", "Si 3.28 12.66 14.71", "Ni 1.92 4.84 14.86", "Ni 1.94 0.95 14.92", "Si 1.88 10.76 14.94", "Si 3.80 8.79 15.08", "Si 1.90 7.01 15.41", "Ni 3.61 14.68 15.70", "Si 3.82 5.05 15.98", "Si 1.90 3.02 16.12", "Si 3.82 1.22 16.22", "Ni 3.84 10.83 16.26", "Si 3.74 16.75 16.60", "Ni 3.80 7.23 16.84", "Si 1.75 14.89 16.93", "Si 3.78 12.98 17.22", "Ni 3.81 3.22 17.50", "Si 1.92 11.07 17.56", "Si 3.81 9.24 17.91", "Ni 5.64 17.01 17.98", "Si 1.90 7.37 18.12", "Si 3.80 5.42 18.40", "Ni 1.87 13.15 18.59", "Si 1.90 3.48 18.76", "Si 3.76 1.65 19.13", "Ni 1.90 9.45 19.23", "Si 3.75 17.19 19.27", "Si 1.86 15.28 19.52", "Ni 1.89 5.62 19.70", "Si 3.77 13.36 19.90", "Si 1.87 11.52 20.23", "Ni 1.86 1.86 20.45", "Si 3.80 9.63 20.53", "Si 1.90 7.71 20.75", "Ni 3.76 15.48 20.82", "Si 3.80 5.81 21.04", "Si 1.88 3.97 21.38", "Ni 3.78 11.71 21.58", "Si 3.77 2.06 21.74", "Si 1.85 0.15 21.99", "Ni 3.81 7.89 22.05", "Si 1.86 15.69 22.14", "Si 3.77 13.86 22.51", "Ni 3.79 4.18 22.69", "Si 1.87 11.92 22.87", "Si 3.78 9.96 23.15", "Ni 3.75 0.33 23.28", "Si 1.90 8.09 23.36", "Si 3.81 6.26 23.71", "Ni 1.87 14.11 23.77", "Si 1.89 4.37 24.05", "Si 3.76 2.44 24.33", "Ni 1.88 10.10 24.43", "Si 1.85 0.57 24.66", "Ni 1.92 6.50 25.02", "Si 1.86 16.12 25.04", "Si 3.77 14.33 25.15", "Si 1.88 12.28 25.29", "Ni 1.86 2.65 25.57", "Si 3.79 10.33 25.87", "Si 1.88 8.54 26.20", "Si 3.78 6.61 26.32", "Ni 3.76 16.40 26.34", "Ni 3.79 12.50 26.41", "Si 1.30 4.66 26.60", "Si 3.61 2.71 27.29", "Si 1.86 15.64 27.59", "Si 1.89 13.25 27.59", "Ni 3.80 8.60 27.60", "Si 1.69 1.19 27.63"]}, "run_times": ["search for the boundary's low forms, on the learned potential NEP89 (in LAMMPS) and the learned potential PET-MAD, 2 runs: 1,512 to 1,746 s each on 16 vCPUs (AMD EPYC, Intel Xeon).", "r²SCAN relaxation of the bulk, in our DFT code (3 atoms): 19 s on 16 vCPUs (AMD EPYC).", "r²SCAN relaxation of one form of the boundary, with single points of it and of the perfect crystal, in our DFT code, 4 runs (138 to 144 atoms): 261 to 392 s each on 32 vCPUs (AMD EPYC).", "r²SCAN single points of the bicrystal and the perfect crystal, in our DFT code, 3 runs (138 to 144 atoms): 1,364 to 4,523 s each on 32 vCPUs (AMD EPYC, Intel Xeon).", "search for the weakest cut, on the learned potential PET-MAD, 2 runs (138 to 276 atoms): 94 to 283 s each on 16 vCPUs (AMD EPYC).", "r²SCAN relaxation and single point of the cleaved cell, in our DFT code, 2 runs (138 atoms): 2,803 to 2,927 s each on 32 vCPUs (AMD EPYC, Intel Xeon).", "search for the weakest cut, by annealing on broken bonds and then on the learned potential PET-MAD, 2 runs (138 to 276 atoms): 361 to 877 s each on 16 vCPUs (AMD EPYC).", "r²SCAN relaxation and single point of the cleaved cell, in our DFT code, 2 runs (276 atoms): 123 to 135 s each on one H100.", "PBEsol relaxation of the bulk, in our DFT code (3 atoms): 17 s on 16 vCPUs (AMD EPYC).", "PBEsol single points of the bicrystal and the perfect crystal, in our DFT code (138 atoms): 2,154 s on 32 vCPUs (Intel Xeon).", "PBEsol single point of the cleaved cell, in our DFT code (276 atoms): 58 s on one H100.", "RPBE relaxation of the bulk, in our DFT code (3 atoms): 24 s on 16 vCPUs (AMD EPYC).", "RPBE single points of the bicrystal and the perfect crystal, in our DFT code (72 atoms): 2,526 s on 32 vCPUs (Intel Xeon).", "RPBE single point of the cleaved cell, in our DFT code (276 atoms): 48 s on one H100.", "search for the perfect crystal's weakest flat cut, on the learned potential PET-MAD (72 atoms): 45 s on 8 vCPUs (AMD EPYC).", "r²SCAN relaxation and single point of the cleaved cell, in our DFT code (72 atoms): 952 s on 16 vCPUs (Intel Xeon 6975P-C)."]}